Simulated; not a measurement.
{"material": "Fm-3m YSb(100) on P6₃mc GaN(10-10)", "family": "metals on semiconductors and insulators", "design": {"substrate": "GaN", "film": "YSb", "fit": 1}, "method": "One abrupt interface between two stoichiometric slabs in vacuum, at 0 K, with the film strained to the substrate. Indices are on the axes of each space group's standard setting. Each crystal was relaxed beforehand in r²SCAN+rVV10 in VASP. The learned potential PET-MAD ranked its faces and endings, and with D3 chose the arrangement, and but for magnetic metals and some other magnets set the film's thinning and inner displacements and each slab's far face, which DFT holds as they are. r²SCAN+rVV10 in our DFT code (PAW, 480 eV, dipole correction) relaxed up to 6 Å on each side of the interface, and the same atoms of each slab alone, for up to three pairs of endings. The values are those of the pair with the highest work of separation less the cost of its two cuts, which is the potential's less what the bare slabs gain in DFT. Band edges are those of the unstrained bulk crystals in HSE06, plus any spin–orbit shift from r²SCAN in VASP, lined up by the atoms' potentials in each slab's middle, and followed to the interface along any field there.", "check_against_measurements": {"summary": "The barriers were compared with published measurements on 249 pairs, whatever face was measured and with a pair's two barriers related by its measured gap, and were 0.45 eV off for electrons and 0.53 for holes (root mean square), with the largest misses on wide gaps. Their differences between two substrates under one metal beat predicting none, though for electrons only narrowly without the gaps of over 5 eV, but those between two metals on one substrate didn't: they were 0.44 eV off against 0.38, though 70% of those measured at 0.2 eV or more had the right sign. The works were compared with those of 62 pairs, mostly from liquid drops on ceramics or glass and then raised by 28% (the median by which the solid metals' calculated surface energies exceed their liquids' measured surface tensions), and were 0.76 J/m² too high on average, most of all on nitrides, SiC and diamond, and their differences were worse than predicting none (1.04 against 0.54 J/m²). The dipole is unchecked. Where two metals' barriers were calculated to differ by 0.65 eV or more, the measured difference was typically a third of that, so a ranking of metals is the calculation's, and may not hold in real contacts. The 25 electron barriers that were calculated at 0.6 eV or less, with 1.5 eV or more for holes, were 0.5 eV too low on average. About a fifth of the library was added after this comparison: most of its magnets, ordered alloys and semimetals, every crystal of over 24 atoms, and those with Pr, Nd or a noble gas. Eleven electron barriers with those metals, seven of them Cr's, were then 0.77 eV off, or 0.43 without Cr on BN, which was 2.2 eV too low. Three more were stopped unfinished.", "properties": {"electron barrier": {"bar": "missed, with an error in a change of substrate of 0.63 eV, against a bar of 0.40 and 1.31 for predicting no change", "least_change_taken_as_resolved": "0.65 eV"}, "hole barrier": {"bar": "missed, with an error in a change of substrate of 0.80 eV, against a bar of 0.40 and 1.71 for predicting no change", "least_change_taken_as_resolved": "0.8 eV"}}, "failed": {"a barrier's change between two metals on one substrate": "an error of 0.44 eV, against a bar of 0.40 and 0.38 for predicting no change", "work of separation": "an error in a change of 1.04 J/m², against a bar of 0.45 and 0.54 for predicting no change"}}, "known_limit": "Against measurements of liquid metals on crystals with a gap, this method's works of separation did worse than predicting no change. They are those of ideal, clean faces, and can be many times the measured ones, above all on diamond, SiC and nitrides.", "warnings": ["Nothing tests how far the two crystals would react in time, or whether this interface could be grown. Other faces, endings or oxygen contents can give very different values."], "caution": "Some of these results are doubtful; see the notes after them.", "substrate": {"formula": "GaN", "space_group": "P6_3mc", "lattice_lengths_A": [3.182, 3.182, 5.183], "face": "(10-10)", "cells_in_the_ending": 1, "outer_planes_before_relaxing": "GaN, GaN at 0.9 Å, GaN at 2.8 Å", "on_the_relaxed_bare_face": "each element's outermost atom lies at a depth of 0.0 Å for N and 0.2 Å for Ga", "hse06_gap_eV": 3.2, "r2scan_rvv10_gap_without_spin_orbit_coupling_eV": 2.32, "spin_orbit_coupling_included": true, "bare_ionisation_energy_eV": 6.54, "bare_electron_affinity_eV": 3.34}, "film": {"formula": "YSb", "space_group": "Fm-3m", "lattice_lengths_A": [6.192, 6.192, 6.192], "face": "(100)", "cells_in_the_ending": 1, "outer_planes_before_relaxing": "YSb, YSb at 3.1 Å", "on_the_relaxed_bare_face": "each element's outermost atom lies at a depth of 0.0 Å for Sb and 0.2 Å for Y", "note": "The lattice lengths are the unstrained crystal's, and the bare levels the strained film's.", "bare_work_function_eV": 4.09}, "fit": "5 cells of YSb(100) on 6 of GaN(10-10), with [001] along [1-210], in 99.0 Å² and 208 atoms; the film is strained by +2.8% and +0.4% in the plane and −0.2% along its normal", "values": {"electron_barrier_eV": 1.43, "hole_barrier_eV": 1.77, "work_of_separation_J_per_m2": 1.2, "shortest_distance_across_A": 2.14, "interface_dipole_eV": -0.67}, "standard_errors": {}, "definitions": {"electron_barrier_eV": "The substrate's conduction edge less the Fermi level.", "hole_barrier_eV": "The Fermi level less the substrate's valence edge.", "work_of_separation_J_per_m2": "The energy to part the interface into two relaxed slabs, with the film still strained.", "shortest_distance_across_A": "The shortest distance between an atom of the substrate and one of the film.", "interface_dipole_eV": "How far joining raises the film's levels against the substrate's, from where a common vacuum level puts them."}, "search": ["the learned potential PET-MAD, with D3's dispersion, relaxed 32 placings, and has a work of separation of 1.29 J/m² for this one", "GaN ends, before relaxing and in one cell of its face, in GaN, GaN at 0.9 Å, GaN at 2.8 Å", "YSb ends, before relaxing and in one cell of its face, in YSb, YSb at 3.1 Å"], "other_endings": [], "bonding": "shortest distance across 2.14 Å (Sb–N, the film's atom first); contacts within 1.17 times their covalent radii and 0.7 Å of both atoms' shortest: Sb–N 1.0 per nm² at 2.14 Å, Y–N 4.0 per nm² at 2.27–2.62 Å, Sb–Ga 4.0 per nm² at 2.65–2.94 Å, Y–Ga 3.0 per nm² at 2.82–2.97 Å", "structure": {"cell_A": [[-6.365, 0.0, 0.0], [-3.182, -15.548, 0.0], [0.0, 0.0, 43.2]], "symbols": "Ga N Ga N Ga N Ga N Ga N Ga N Ga N Ga N Ga N Ga N Ga N Ga N Ga N Ga N Ga N Ga N Ga N Ga N Ga N Ga N Ga N Ga N Ga N Ga N Ga N Ga N Ga N Ga N Ga N Ga N Ga N Ga N Ga N Ga N Ga N Ga N Ga N Ga N Ga N Ga N Ga N Ga N Ga N Ga N Ga N Ga N Ga N Ga N Ga N Ga N Ga N Ga N Ga N Ga N Ga N Ga N Ga N Ga N Ga N Ga N Ga N Ga N Ga N Ga N Ga N Ga N Ga N Ga N Ga N Ga N Ga N Ga N Ga N Ga N Ga N Ga N Ga N Ga N Ga N Ga N Ga N Ga N Ga N Ga N Y Sb Y Sb Y Sb Y Sb Y Sb Y Sb Y Sb Y Sb Y Sb Y Sb Y Sb Y Sb Y Sb Y Sb Y Sb Y Sb Y Sb Y Sb Y Sb Y Sb", "substrate_atoms": 168, "positions_from_the_learned_potential_A": [[-3.18, -5.35, 7.26], [-3.18, -7.14, 7.0], [-4.77, -7.76, 7.8], [-4.77, -9.71, 7.88], [-4.77, -5.2, 9.78], [-4.77, -7.14, 9.72], [-6.36, -7.76, 10.63], [-6.37, -9.72, 10.64], [-3.18, -5.18, 12.48], [-3.18, -7.14, 12.48], [-4.77, -7.77, 13.4], [-4.77, -9.73, 13.4], [-4.77, -5.18, 15.24], [-4.77, -7.14, 15.24], [-6.36, -7.77, 16.15], [-6.36, -9.73, 16.15], [-3.18, -5.18, 17.99], [-3.18, -7.14, 17.99], [-4.77, -7.77, 18.91], [-4.77, -9.73, 18.91], [-4.77, -5.18, 20.72], [-4.77, -7.13, 20.72], [-6.35, -7.79, 21.61], [-6.37, -9.74, 21.69], [-3.24, -5.16, 23.46], [-3.27, -7.1, 23.43], [-4.77, -7.87, 24.39], [-4.77, -9.81, 24.48], [-3.18, -0.17, 7.26], [-3.18, -1.96, 7.0], [-4.77, -2.58, 7.8], [-4.77, -4.52, 7.88], [-4.77, -0.02, 9.78], [-4.77, -1.96, 9.72], [-6.36, -2.58, 10.63], [-6.37, -4.54, 10.64], [-3.18, -0.0, 12.48], [-3.18, -1.95, 12.48], [-4.77, -2.59, 13.4], [-4.77, -4.54, 13.4], [-4.77, -0.0, 15.24], [-4.77, -1.95, 15.24], [-6.36, -2.59, 16.15], [-6.36, -4.54, 16.15], [-3.18, -0.0, 17.99], [-3.18, -1.95, 17.99], [-4.77, -2.59, 18.91], [-4.77, -4.54, 18.91], [-7.96, -15.54, 20.74], [-4.77, -1.94, 20.73], [-6.36, -2.58, 21.63], [-6.36, -4.53, 21.64], [-3.21, -0.02, 23.53], [-3.2, -1.98, 23.48], [-4.77, -2.62, 24.35], [-4.77, -4.56, 24.46], [-6.37, -5.35, 7.26], [-6.36, -7.14, 7.0], [-1.59, -7.76, 7.8], [-7.96, -9.71, 7.88], [-1.59, -5.2, 9.78], [-1.59, -7.14, 9.72], [-3.18, -7.76, 10.63], [-3.18, -9.72, 10.64], [-6.36, -5.18, 12.48], [-6.36, -7.14, 12.48], [-7.96, -7.77, 13.4], [-7.96, -9.73, 13.4], [-1.59, -5.18, 15.24], [-1.59, -7.14, 15.24], [-3.18, -7.77, 16.15], [-3.18, -9.73, 16.15], [-6.36, -5.18, 17.99], [-6.36, -7.14, 17.99], [-7.96, -7.77, 18.91], [-7.96, -9.73, 18.91], [-1.59, -5.18, 20.73], [-1.59, -7.13, 20.75], [-3.2, -7.79, 21.6], [-3.18, -9.73, 21.69], [-6.31, -5.16, 23.46], [-6.28, -7.1, 23.44], [-1.59, -7.61, 24.16], [-7.96, -9.49, 24.48], [-6.37, -0.17, 7.26], [-6.36, -1.96, 7.0], [-1.59, -2.58, 7.8], [-1.59, -4.52, 7.88], [-1.59, -0.02, 9.78], [-1.59, -1.96, 9.72], [-3.18, -2.58, 10.63], [-3.18, -4.54, 10.64], [-6.36, -0.0, 12.48], [-6.36, -1.95, 12.48], [-1.59, -2.59, 13.4], [-1.59, -4.54, 13.4], [-1.59, -0.0, 15.24], [-1.59, -1.95, 15.24], [-3.18, -2.59, 16.15], [-3.18, -4.54, 16.15], [-6.36, -0.0, 17.99], [-6.36, -1.95, 17.99], [-1.59, -2.59, 18.91], [-1.59, -4.54, 18.91], [-4.77, -15.53, 20.76], [-1.59, -1.94, 20.74], [-3.18, -2.58, 21.63], [-3.19, -4.54, 21.64], [-6.34, -0.02, 23.54], [-6.35, -1.98, 23.48], [-1.59, -2.62, 24.45], [-1.59, -4.6, 24.32], [-3.18, -10.53, 7.26], [-3.18, -12.32, 7.0], [-4.77, -12.94, 7.8], [-4.77, -14.89, 7.88], [-4.77, -10.39, 9.78], [-4.77, -12.33, 9.72], [-6.36, -12.94, 10.63], [-6.37, -14.9, 10.64], [-3.18, -10.37, 12.48], [-3.18, -12.32, 12.48], [-4.77, -12.96, 13.4], [-4.77, -14.91, 13.4], [-4.77, -10.37, 15.24], [-4.77, -12.32, 15.24], [-6.36, -12.96, 16.15], [-6.36, -14.91, 16.15], [-3.18, -10.37, 17.99], [-3.18, -12.32, 17.99], [-4.77, -12.96, 18.91], [-4.77, -14.91, 18.91], [-4.77, -10.37, 20.76], [-4.77, -12.32, 20.76], [-6.36, -12.96, 21.66], [-6.38, -14.91, 21.68], [-3.16, -10.31, 23.57], [-3.21, -12.29, 23.53], [-4.77, -13.16, 24.36], [-4.78, -15.07, 24.38], [-6.37, -10.53, 7.26], [-6.36, -12.32, 7.0], [-7.95, -12.94, 7.8], [-7.96, -14.89, 7.88], [-7.96, -10.39, 9.78], [-7.96, -12.33, 9.72], [-3.18, -12.94, 10.63], [-3.18, -14.9, 10.64], [-6.36, -10.37, 12.48], [-6.36, -12.32, 12.48], [-7.96, -12.96, 13.4], [-7.96, -14.91, 13.4], [-7.96, -10.37, 15.24], [-7.96, -12.32, 15.24], [-3.18, -12.96, 16.15], [-3.18, -14.91, 16.15], [-6.36, -10.37, 17.99], [-6.36, -12.32, 17.99], [-7.96, -12.96, 18.91], [-7.96, -14.91, 18.91], [-7.96, -10.36, 20.75], [-7.95, -12.31, 20.76], [-3.18, -12.96, 21.66], [-3.17, -14.91, 21.68], [-6.39, -10.32, 23.57], [-6.33, -12.29, 23.53], [-7.95, -12.91, 24.33], [-7.95, -14.82, 24.52], [-1.57, -4.89, 35.97], [-4.75, -4.89, 36.2], [-4.75, -4.89, 33.06], [-1.57, -4.89, 32.99], [-1.57, -4.89, 29.94], [-4.75, -4.89, 29.94], [-4.78, -4.91, 26.68], [-1.59, -5.5, 26.3], [-4.76, -8.0, 35.97], [-7.94, -8.0, 36.2], [-7.93, -8.0, 33.06], [-4.75, -8.0, 32.99], [-4.75, -8.01, 30.0], [-7.93, -7.99, 29.9], [-7.91, -8.68, 26.81], [-4.74, -7.86, 27.03], [-4.76, -14.22, 35.97], [-7.94, -14.22, 36.2], [-7.93, -14.22, 33.06], [-4.75, -14.22, 32.99], [-4.75, -14.17, 30.01], [-7.93, -14.27, 30.0], [-7.92, -14.52, 26.82], [-4.73, -13.72, 27.06], [-7.94, -11.11, 35.97], [-4.75, -11.11, 36.2], [-4.75, -11.11, 33.06], [-7.94, -11.11, 32.99], [-7.93, -11.16, 29.96], [-4.74, -11.06, 29.95], [-4.73, -10.77, 26.61], [-7.92, -11.57, 26.89], [-4.76, -1.78, 35.97], [-1.57, -1.78, 36.2], [-1.57, -1.78, 33.06], [-4.75, -1.78, 32.99], [-4.74, -1.81, 29.97], [-1.56, -1.78, 29.92], [-1.56, -1.12, 26.84], [-4.76, -1.9, 26.94]], "relaxed_positions_A": [[-3.18, -5.35, 7.26], [-3.18, -7.14, 7.0], [-4.77, -7.76, 7.8], [-4.77, -9.71, 7.88], [-4.77, -5.2, 9.78], [-4.77, -7.14, 9.72], [-6.36, -7.76, 10.63], [-6.37, -9.72, 10.64], [-3.18, -5.18, 12.48], [-3.18, -7.14, 12.48], [-4.77, -7.77, 13.4], [-4.77, -9.73, 13.4], [-4.77, -5.18, 15.24], [-4.77, -7.14, 15.24], [-6.36, -7.77, 16.15], [-6.36, -9.73, 16.15], [-3.18, -5.18, 17.99], [-3.18, -7.14, 17.99], [-4.77, -7.77, 18.91], [-4.77, -9.73, 18.91], [-4.77, -5.18, 20.73], [-4.77, -7.13, 20.72], [-6.35, -7.79, 21.61], [-6.36, -9.73, 21.68], [-3.24, -5.16, 23.47], [-3.27, -7.11, 23.44], [-4.77, -7.89, 24.39], [-4.77, -9.83, 24.49], [-3.18, -0.17, 7.26], [-3.18, -1.96, 7.0], [-4.77, -2.58, 7.8], [-4.77, -4.52, 7.88], [-4.77, -0.02, 9.78], [-4.77, -1.96, 9.72], [-6.36, -2.58, 10.63], [-6.37, -4.54, 10.64], [-3.18, -0.0, 12.48], [-3.18, -1.95, 12.48], [-4.77, -2.59, 13.4], [-4.77, -4.54, 13.4], [-4.77, -0.0, 15.24], [-4.77, -1.95, 15.24], [-6.36, -2.59, 16.15], [-6.36, -4.54, 16.15], [-3.18, -0.0, 17.99], [-3.18, -1.95, 17.99], [-4.77, -2.59, 18.91], [-4.77, -4.54, 18.91], [-7.96, -15.54, 20.75], [-4.77, -1.95, 20.73], [-6.36, -2.58, 21.65], [-6.36, -4.54, 21.64], [-3.21, -0.03, 23.56], [-3.2, -1.98, 23.48], [-4.77, -2.63, 24.36], [-4.77, -4.57, 24.48], [-6.37, -5.35, 7.26], [-6.36, -7.14, 7.0], [-1.59, -7.76, 7.8], [-7.96, -9.71, 7.88], [-1.59, -5.2, 9.78], [-1.59, -7.14, 9.72], [-3.18, -7.76, 10.63], [-3.18, -9.72, 10.64], [-6.36, -5.18, 12.48], [-6.36, -7.14, 12.48], [-7.96, -7.77, 13.4], [-7.96, -9.73, 13.4], [-1.59, -5.18, 15.24], [-1.59, -7.14, 15.24], [-3.18, -7.77, 16.15], [-3.18, -9.73, 16.15], [-6.36, -5.18, 17.99], [-6.36, -7.14, 17.99], [-7.96, -7.77, 18.91], [-7.96, -9.73, 18.91], [-1.59, -5.18, 20.74], [-1.59, -7.13, 20.75], [-3.2, -7.79, 21.61], [-3.18, -9.73, 21.68], [-6.31, -5.16, 23.47], [-6.28, -7.11, 23.44], [-1.59, -7.64, 24.15], [-7.96, -9.5, 24.44], [-6.37, -0.17, 7.26], [-6.36, -1.96, 7.0], [-1.59, -2.58, 7.8], [-1.59, -4.52, 7.88], [-1.59, -0.02, 9.78], [-1.59, -1.96, 9.72], [-3.18, -2.58, 10.63], [-3.18, -4.54, 10.64], [-6.36, -0.0, 12.48], [-6.36, -1.95, 12.48], [-1.59, -2.59, 13.4], [-1.59, -4.54, 13.4], [-1.59, -0.0, 15.24], [-1.59, -1.95, 15.24], [-3.18, -2.59, 16.15], [-3.18, -4.54, 16.15], [-6.36, -0.0, 17.99], [-6.36, -1.95, 17.99], [-1.59, -2.59, 18.91], [-1.59, -4.54, 18.91], [-4.77, -15.54, 20.77], [-1.59, -1.95, 20.74], [-3.18, -2.58, 21.65], [-3.19, -4.54, 21.64], [-6.34, -0.03, 23.56], [-6.35, -1.98, 23.48], [-1.59, -2.61, 24.53], [-1.59, -4.61, 24.31], [-3.18, -10.53, 7.26], [-3.18, -12.32, 7.0], [-4.77, -12.94, 7.8], [-4.77, -14.89, 7.88], [-4.77, -10.39, 9.78], [-4.77, -12.33, 9.72], [-6.36, -12.94, 10.63], [-6.37, -14.9, 10.64], [-3.18, -10.37, 12.48], [-3.18, -12.32, 12.48], [-4.77, -12.96, 13.4], [-4.77, -14.91, 13.4], [-4.77, -10.37, 15.24], [-4.77, -12.32, 15.24], [-6.36, -12.96, 16.15], [-6.36, -14.91, 16.15], [-3.18, -10.37, 17.99], [-3.18, -12.32, 17.99], [-4.77, -12.96, 18.91], [-4.77, -14.91, 18.91], [-4.77, -10.38, 20.76], [-4.77, -12.32, 20.75], [-6.36, -12.97, 21.66], [-6.38, -14.91, 21.68], [-3.16, -10.32, 23.57], [-3.21, -12.29, 23.51], [-4.77, -13.15, 24.35], [-4.77, -15.05, 24.37], [-6.37, -10.53, 7.26], [-6.36, -12.32, 7.0], [-7.95, -12.94, 7.8], [-7.96, -14.89, 7.88], [-7.96, -10.39, 9.78], [-7.96, -12.33, 9.72], [-3.18, -12.94, 10.63], [-3.18, -14.9, 10.64], [-6.36, -10.37, 12.48], [-6.36, -12.32, 12.48], [-7.96, -12.96, 13.4], [-7.96, -14.91, 13.4], [-7.96, -10.37, 15.24], [-7.96, -12.32, 15.24], [-3.18, -12.96, 16.15], [-3.18, -14.91, 16.15], [-6.36, -10.37, 17.99], [-6.36, -12.32, 17.99], [-7.96, -12.96, 18.91], [-7.96, -14.91, 18.91], [-7.96, -10.36, 20.76], [-7.96, -12.31, 20.76], [-3.18, -12.97, 21.66], [-3.17, -14.91, 21.69], [-6.38, -10.32, 23.57], [-6.34, -12.29, 23.51], [-7.96, -12.91, 24.31], [-7.96, -14.82, 24.54], [-1.59, -4.9, 36.02], [-4.77, -4.9, 36.26], [-4.76, -4.91, 33.12], [-1.58, -4.9, 33.05], [-1.58, -4.91, 30.0], [-4.77, -4.91, 29.99], [-4.77, -4.87, 26.72], [-1.59, -5.41, 26.3], [-4.77, -8.01, 36.02], [-7.95, -8.01, 36.26], [-7.95, -8.02, 33.12], [-4.77, -8.01, 33.05], [-4.77, -8.01, 30.03], [-7.95, -8.03, 29.95], [-7.96, -8.58, 26.89], [-4.77, -7.84, 27.04], [-4.77, -14.23, 36.02], [-7.95, -14.23, 36.26], [-7.95, -14.23, 33.12], [-4.77, -14.23, 33.05], [-4.77, -14.17, 30.05], [-7.95, -14.29, 30.04], [-7.95, -14.48, 26.84], [-4.77, -13.75, 27.06], [-7.95, -11.12, 36.02], [-4.77, -11.12, 36.26], [-4.76, -11.12, 33.12], [-7.95, -11.12, 33.05], [-7.95, -11.21, 29.99], [-4.77, -11.07, 30.0], [-4.77, -10.79, 26.69], [-7.95, -11.51, 26.9], [-4.77, -1.8, 36.02], [-1.59, -1.79, 36.26], [-1.58, -1.8, 33.12], [-4.77, -1.79, 33.05], [-4.77, -1.82, 30.0], [-1.58, -1.8, 29.98], [-1.58, -1.18, 26.96], [-4.77, -1.87, 26.95]], "largest_force_eV_per_A": 0.037}, "notes_on_the_results": {"warnings": ["YSb has few states at its Fermi level, which its faces, strain or doping can therefore move, and it's calculated without spin–orbit coupling."]}, "run_times": ["structure search with the learned potential PET-MAD and D3 (208 atoms): 392 s on 16 vCPUs (AMD EPYC).", "r²SCAN+rVV10 potentials and edges of a bulk crystal in our DFT code (4 atoms): 6 s on 16 vCPUs (Intel Xeon).", "HSE06 band edges of a bulk crystal in our DFT code (4 atoms): 9 s on 16 vCPUs (Intel Xeon).", "r²SCAN+rVV10 relaxation of a slab in our DFT code, 3 runs (40 to 208 atoms): 96 to 1,041 s each on 16 vCPUs (AMD EPYC, Intel Xeon).", "r²SCAN+rVV10 single point of a slab in our DFT code, 2 runs (168 to 208 atoms): 350 to 448 s each on 60 vCPUs (AMD EPYC, Intel Xeon).", "r²SCAN+rVV10 single point of a slab in our DFT code (40 atoms): 52 s on 16 vCPUs (AMD EPYC)."]}